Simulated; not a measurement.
{"property": "how strain changes a point defect's energies", "host": "zinc-blende GaAs", "formula": "GaAs", "defect": "As on a site of Ga paired with Be on a site of Ga", "symbol": "As_Ga–Be_Ga", "method": "Plane-wave PAW DFT, in a supercell of 256 sites with one k-point away from Γ, Gaussian smearing of 0.01 eV and no symmetry, at 0 K and without vibrations, dispersion or spin–orbit coupling. Each charge starts from its own lowest site, structure and spin, which a search of many sites, rebonded shapes and random moves had found in r²SCAN and HSE06, without strain and with an older build. HSE06 relaxed the atoms to 0.005 eV/Å without strain, and to 0.01 at each strain of the series. DD-r²SCAN and r²SCAN each moved the atoms again, without strain. Each method has its own lattice and elastic constants, and its cutoff's middle is 390 eV in HSE06, 450 eV in DD-r²SCAN and 450 eV in r²SCAN. DD-r²SCAN is a dielectric-dependent global hybrid on r²SCAN, whose 8.6% of exact exchange is the inverse of r²SCAN's optical permittivity. G₀W₀ gives only the slope of the host's gap, on r²SCAN's orbitals and lattice and among 6×6×6 k-points, and warned that its gap or screening isn't converged. Each relaxed cell was searched for lower electronic states, with an open shell's net spin held. A strained one starts from the unstrained structure and magnetic order, so another form may come lower under strain. Dipoles come from the stress less the perfect supercell's, averaged over the defect's own symmetry. Charged formation energies have Kumagai and Oba's correction, with r²SCAN's static permittivity and its slope in the strain. Their dipoles take the band edge's own slope, in place of the program's estimated offset.", "known_error": "Against measurements, and as a share of their mean size, HSE06 missed the volumes of 12 dopants in Si, Ge, GaAs and diamond by 20% on average, the pressure shifts of 16 levels in Si, Ge, GaAs and InP by 19%, and the traceless dipoles of 6 defects in Si and diamond by 26%, with every clear sign right. Most of those levels' shifts are largely the band's own. No other host was checked, and so no oxide or nitride.", "definitions": "Strain and stress are positive in tension. The conventional cell's a lies along x and its b in the plane of x and y, and tensors are listed as xx, yy, zz, yz, xz and xy. The elastic dipole is minus the formation energy's slope in the strain, with the atoms' chemical potentials fixed. The relaxation volume is that energy's slope in the pressure, where 1 Å³ is 6.24 meV/GPa. It's the crystal's change of volume at a fixed number of sites. An atom's listed neighbours are only its nearest, and may leave out bonds that are over about a tenth longer. A charged defect's values depend on where its electrons go, and have the Fermi level tied to the valence band's top unless they name the conduction band. Where a strain splits either edge, dipoles and slopes take its mean, while the series takes the highest valence state and the lowest conduction one. Under biaxial strain the crystal is a film on the named plane with a free face, and under uniaxial stress a bar along the named direction with free sides, both by linear elasticity. Slopes are for the printed orientation under each equivalent plane or direction. The series takes at each sign the one that lowers the energy most, as if the defect could turn. Each charge is oriented and turned by itself, so the difference of two charges' printed slopes needn't be a level's.", "notes": [], "host_crystal": {"space_group": "F-43m", "a_b_c_Å": {"HSE06": [5.684, 5.684, 5.684], "DD-r²SCAN": [5.658, 5.658, 5.658], "r²SCAN": [5.668, 5.668, 5.668]}, "volume_per_atom_Å3": {"HSE06": 22.95, "DD-r²SCAN": 22.64, "r²SCAN": 22.76}, "bulk_modulus_GPa": {"HSE06": 72, "DD-r²SCAN": 75, "r²SCAN": 72}, "elastic_constants_in_HSE06_GPa": {"C11": 117, "C12": 50, "C44": 60}, "band_gap_eV": {"HSE06": 1.28, "DD-r²SCAN": 1.4, "r²SCAN": 0.96}, "gap_under_pressure_meV_per_GPa": {"HSE06": 117.0, "DD-r²SCAN": 113.9, "r²SCAN": 110.7, "G₀W₀": 123.9}, "dipole_to_add_per_unit_charge_for_the_conduction_band_in_HSE06_eV": [8.4, 8.4, 8.4, 0.0, 0.0, 0.0]}, "states": [{"charge": 1, "net_spin_μB": 0, "structure_in_HSE06": {"point_group_within_0.04_Å": "m", "in_words": "One Be has 4 As at 2.27 to 2.35 Å, and lies on a site of Ga, which in the perfect crystal has 4 neighbours at a mean 2.46 Å. One As has 4 As at 2.48 to 2.49 Å, and lies on a site of Ga, which in the perfect crystal has 4 neighbours at a mean 2.46 Å.", "nearest_atoms_Å": ["As -1.41 -0.04 -1.41", "Be 1.41 0.04 1.41", "As 2.75 1.30 0.09", "As 0.09 1.30 2.75", "As 2.70 -1.35 2.70", "As 0.08 -1.37 0.08", "As -0.01 1.41 -2.85", "As -2.85 1.41 -0.01", "As -2.86 -1.45 -2.86"]}, "Bader_charges_and_volumes_in_HSE06": "Be +1.54 e and 2.9 Å³; As +0.03 e and 23.3 Å³; the perfect host's As -0.82 e and 29.4 Å³; the perfect host's Ga +0.82 e and 16.5 Å³", "elastic_dipole_eV": {"HSE06": [-4.1, -3.8, -4.1, -0.1, 0.0, -0.1], "DD-r²SCAN": [-3.7, -3.4, -3.7, -0.1, 0.0, -0.1], "r²SCAN": [-3.4, -3.1, -3.4, -0.1, 0.0, -0.1]}, "relaxation_volume_Å3": {"HSE06": -8.9, "DD-r²SCAN": -7.6, "r²SCAN": -7.4}, "relaxation_volume_with_the_Fermi_level_at_the_conduction_band_Å3": {"HSE06": 9.8, "DD-r²SCAN": 10.6, "r²SCAN": 10.3}, "slopes_of_the_formation_energy": {"meV_per_%_of_biaxial_strain": {"(0 0 1), (1 0 0)": {"HSE06": 44, "DD-r²SCAN": 39, "r²SCAN": 36}, "(0 1 0)": {"HSE06": 50, "DD-r²SCAN": 44, "r²SCAN": 42}}, "meV_per_%_of_strain_under_uniaxial_stress": {"[1 1 0], [0 1 1]": {"HSE06": 22, "DD-r²SCAN": 20, "r²SCAN": 19}, "[1 -1 0], [0 1 -1]": {"HSE06": 21, "DD-r²SCAN": 19, "r²SCAN": 17}, "[1 0 -1], [1 0 1]": {"HSE06": 24, "DD-r²SCAN": 22, "r²SCAN": 21}}}}, {"charge": 0, "net_spin_μB": 1, "structure_in_HSE06": {"point_group_within_0.04_Å": "m", "in_words": "One Be has 4 As at 2.28 to 2.31 Å, and lies on a site of Ga, which in the perfect crystal has 4 neighbours at a mean 2.46 Å. One As has 4 As at 2.54 to 2.58 Å, and lies on a site of Ga, which in the perfect crystal has 4 neighbours at a mean 2.46 Å. The largest moments, in μB, are 0.17 on As, 0.15 on As, 0.13 on As and 0.13 on As.", "nearest_atoms_Å": ["As -1.42 0.03 1.42", "Be 1.42 -0.03 -1.42", "As 2.73 -1.32 -0.07", "As 0.07 -1.32 -2.73", "As 2.71 1.33 -2.71", "As 0.12 1.37 -0.12", "As -2.88 -1.46 -0.02", "As 0.02 -1.46 2.89", "As -2.92 1.48 2.92"]}, "Bader_charges_and_volumes_in_HSE06": "Be +1.55 e and 2.9 Å³; As +0.15 e and 23.7 Å³", "elastic_dipole_eV": {"HSE06": [-2.9, -2.9, -2.9, 0.4, -0.6, -0.4], "DD-r²SCAN": [-2.4, -2.4, -2.4, 0.5, -0.5, -0.5], "r²SCAN": [-2.4, -2.3, -2.4, 0.4, -0.5, -0.4]}, "relaxation_volume_Å3": {"HSE06": -6.5, "DD-r²SCAN": -5.2, "r²SCAN": -5.2}, "slopes_of_the_formation_energy": {"meV_per_%_of_biaxial_strain": {"(0 0 1), (0 1 0), (1 0 0)": {"HSE06": 34, "DD-r²SCAN": 28, "r²SCAN": 27}}, "meV_per_%_of_strain_under_uniaxial_stress": {"[1 1 0], [0 1 -1]": {"HSE06": 21, "DD-r²SCAN": 18, "r²SCAN": 17}, "[1 -1 0], [0 1 1]": {"HSE06": 12, "DD-r²SCAN": 9, "r²SCAN": 9}, "[1 0 -1]": {"HSE06": 11, "DD-r²SCAN": 8, "r²SCAN": 9}, "[1 0 1]": {"HSE06": 22, "DD-r²SCAN": 19, "r²SCAN": 18}}}}, {"charge": -1, "net_spin_μB": 0, "structure_in_HSE06": {"point_group_within_0.04_Å": "m", "in_words": "One Be has 4 As at 2.27 to 2.29 Å, and lies on a site of Ga, which in the perfect crystal has 4 neighbours at a mean 2.46 Å. One As has 4 As at 2.59 to 2.65 Å, and lies on a site of Ga, which in the perfect crystal has 4 neighbours at a mean 2.46 Å.", "nearest_atoms_Å": ["As 1.42 -0.02 1.42", "Be -1.42 0.02 -1.42", "As -0.14 -1.36 -0.14", "As -2.72 -1.32 -2.72", "As -2.72 1.33 -0.07", "As -0.07 1.33 -2.72", "As 2.91 1.50 -0.05", "As -0.05 1.50 2.91", "As 2.96 -1.51 2.96"]}, "Bader_charges_and_volumes_in_HSE06": "Be +1.55 e and 2.9 Å³; As +0.25 e and 23.8 Å³", "elastic_dipole_eV": {"HSE06": [-1.2, -1.5, -1.2, -1.0, 0.8, -1.0], "DD-r²SCAN": [-0.7, -0.9, -0.7, -1.0, 0.7, -1.0], "r²SCAN": [-0.7, -0.9, -0.7, -0.9, 0.6, -0.9]}, "relaxation_volume_Å3": {"HSE06": -2.9, "DD-r²SCAN": -1.6, "r²SCAN": -1.7}, "relaxation_volume_with_the_Fermi_level_at_the_conduction_band_Å3": {"HSE06": -21.7, "DD-r²SCAN": -19.9, "r²SCAN": -19.5}, "slopes_of_the_formation_energy": {"meV_per_%_of_biaxial_strain": {"(0 0 1), (1 0 0)": {"HSE06": 17, "DD-r²SCAN": 10, "r²SCAN": 10}, "(0 1 0)": {"HSE06": 12, "DD-r²SCAN": 6, "r²SCAN": 7}}, "meV_per_%_of_strain_under_uniaxial_stress": {"[1 1 0], [0 1 1]": {"HSE06": 19, "DD-r²SCAN": 15, "r²SCAN": 14}, "[1 -1 0], [0 1 -1], [1 0 1]": {"HSE06": -2, "DD-r²SCAN": -5, "r²SCAN": -4}, "[1 0 -1]": {"HSE06": 14, "DD-r²SCAN": 10, "r²SCAN": 9}}}}], "levels": [{"transition": "(+1/0)", "above_the_valence_band_eV": {"HSE06": 0.71, "DD-r²SCAN": 0.65, "r²SCAN": 0.42}, "growth_of_its_distance_from_the_valence_band_meV_per_GPa": {"HSE06": 15, "DD-r²SCAN": 15, "r²SCAN": 14}, "growth_of_its_distance_from_the_conduction_band_meV_per_GPa": {"HSE06": 102, "DD-r²SCAN": 99, "r²SCAN": 97}}, {"transition": "(0/-1)", "above_the_valence_band_eV": {"HSE06": 1.06, "DD-r²SCAN": 1.05, "r²SCAN": 0.8}, "growth_of_its_distance_from_the_valence_band_meV_per_GPa": {"HSE06": 23, "DD-r²SCAN": 22, "r²SCAN": 21}, "growth_of_its_distance_from_the_conduction_band_meV_per_GPa": {"HSE06": 95, "DD-r²SCAN": 92, "r²SCAN": 89}}], "agreement_of_the_methods": "Each of the defect's volumes and slopes has 3 methods. Of the 23 that aren't close to zero, they agree on every sign, and their range is a median 18% of the largest size. They agree on the order of the charges' volumes.", "series_in_HSE06": {"hydrostatic_pressure": {"volume_change_%": [-1.5, 0.0, 1.5], "pressure_GPa": [1.12, 0.0, -1.04], "band_gap_eV": [1.413, 1.285, 1.158], "charge_+1": {"change_in_formation_energy_meV": [-63, 0, 59], "the_same_at_the_conduction_band_meV": [65, 0, -68], "mean_distance_from_Be_to_its_4_nearest_As_Å": [2.28, 2.296, 2.311], "mean_distance_from_As_to_its_4_nearest_As_Å": [2.471, 2.482, 2.493]}, "charge_0": {"change_in_formation_energy_meV": [-46, 0, 42], "mean_distance_from_Be_to_its_4_nearest_As_Å": [2.273, 2.288, 2.303], "mean_distance_from_As_to_its_4_nearest_As_Å": [2.538, 2.55, 2.562]}, "charge_-1": {"change_in_formation_energy_meV": [-21, 0, 17], "mean_distance_from_Be_to_its_4_nearest_As_Å": [2.268, 2.284, 2.299], "mean_distance_from_As_to_its_4_nearest_As_Å": [2.589, 2.601, 2.613]}, "(+1/0)_above_the_valence_band_eV": [0.73, 0.714, 0.697], "(0/-1)_above_the_valence_band_eV": [1.081, 1.056, 1.031]}, "biaxial_strain_on_(0 0 1)_unless_another_is_named": {"strain_%": [-2.0, -1.0, 0.0, 1.0, 2.0], "stress_GPa": [-2.67, -1.29, 0.0, 1.2, 2.32], "volume_change_per_unit_strain": 1.15, "band_gap_eV": [1.392, 1.342, 1.285, 1.114, 0.947], "rise_of_the_valence_top_beyond_its_mean_slope_meV": [82, 39, 0, 72, 141], "what_spin–orbit_coupling_would_add_to_that_rise_meV": [1, 1, 0, -29, -48], "charge_+1": {"plane": ["(0 1 0)", "(0 1 0)", null, "(0 0 1)", "(0 0 1)"], "change_in_formation_energy_meV": [-29, -14, 0, 114, 220], "the_same_at_the_conduction_band_meV": [78, 43, 0, -57, -118], "mean_distance_from_Be_to_its_4_nearest_As_Å": [2.27, 2.283, 2.296, 2.307, 2.319], "mean_distance_from_As_to_its_4_nearest_As_Å": [2.465, 2.474, 2.482, 2.491, 2.499]}, "charge_0": {"change_in_formation_energy_meV": [-84, -38, 0, 30, 53], "mean_distance_from_Be_to_its_4_nearest_As_Å": [2.264, 2.276, 2.288, 2.3, 2.313], "mean_distance_from_As_to_its_4_nearest_As_Å": [2.532, 2.541, 2.55, 2.559, 2.569]}, "charge_-1": {"plane": ["(0 0 1)", "(0 0 1)", null, "(0 1 0)", "(0 1 0)"], "change_in_formation_energy_meV": [-142, -62, 0, -65, -136], "mean_distance_from_Be_to_its_4_nearest_As_Å": [2.257, 2.271, 2.284, 2.294, 2.303], "mean_distance_from_As_to_its_4_nearest_As_Å": [2.582, 2.592, 2.601, 2.61, 2.618]}, "(+1/0)_above_the_valence_band_eV": [0.659, 0.69, 0.714, 0.63, 0.547], "(0/-1)_above_the_valence_band_eV": [0.998, 1.032, 1.056, 0.961, 0.867]}, "uniaxial_stress_along_[1 1 0]_unless_another_is_named": {"strain_%": [-1.0, 0.0, 1.0], "stress_GPa": [-1.25, 0.0, 1.19], "volume_change_per_unit_strain": 0.56, "band_gap_eV": [1.27, 1.285, 1.2], "rise_of_the_valence_top_beyond_its_mean_slope_meV": [59, 0, 34], "what_spin–orbit_coupling_would_add_to_that_rise_meV": [-24, 0, -7], "charge_+1": {"direction": ["[1 0 -1]", null, "[1 -1 0]"], "change_in_formation_energy_meV": [33, 0, 54], "the_same_at_the_conduction_band_meV": [19, 0, -30], "mean_distance_from_Be_to_its_4_nearest_As_Å": [2.29, 2.296, 2.301], "mean_distance_from_As_to_its_4_nearest_As_Å": [2.478, 2.482, 2.486]}, "charge_0": {"direction": ["[1 0 1]", null, "[1 0 -1]"], "change_in_formation_energy_meV": [-27, 0, 5], "mean_distance_from_Be_to_its_4_nearest_As_Å": [2.28, 2.288, 2.29], "mean_distance_from_As_to_its_4_nearest_As_Å": [2.546, 2.55, 2.555]}, "charge_-1": {"direction": ["[1 1 0]", null, "[1 -1 0]"], "change_in_formation_energy_meV": [-86, 0, -48], "mean_distance_from_Be_to_its_4_nearest_As_Å": [2.278, 2.284, 2.291], "mean_distance_from_As_to_its_4_nearest_As_Å": [2.596, 2.601, 2.604]}, "(+1/0)_above_the_valence_band_eV": [0.653, 0.714, 0.664], "(0/-1)_above_the_valence_band_eV": [0.997, 1.056, 1.004]}}, "run_times": ["HSE06 relaxation and search for lower states of the perfect supercell, in the DFT code (256 atoms): 90 s on one H200.", "HSE06 relaxation and search for lower states, in the DFT code, 3 runs (256 atoms): 102 to 144 s each on one H100.", "HSE06 relaxations and searches for lower states under strain of the perfect supercell, in the DFT code, 7 runs (256 atoms): 164 to 315 s each on one H200.", "HSE06 relaxations and searches for lower states under strain, in the DFT code, 3 runs (256 atoms): 701 to 755 s each on one H100.", "DD-r²SCAN relaxation and search for lower states of the perfect supercell, in the DFT code (256 atoms): 122 s on one H200.", "DD-r²SCAN relaxation and search for lower states, in the DFT code, 3 runs (256 atoms): 128 to 161 s each on one H100.", "r²SCAN relaxation and search for lower states of the perfect supercell, in the DFT code (256 atoms): 281 s on 32 vCPUs (AMD EPYC).", "r²SCAN relaxation and search for lower states, in the DFT code, 3 runs (256 atoms): 537 to 2,180 s each on 32 vCPUs (AMD EPYC 9755, Intel Xeon 6975P-C)."]}